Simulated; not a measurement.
{"material": "I-42d AgGaS₂(101) on Pa-3 RuSe₂(100)", "family": "junctions of semiconductors and insulators", "design": {"substrate": "RuSe2", "film": "AgGaS2", "fit": 1}, "method": "One abrupt interface between two stoichiometric slabs in vacuum, at 0 K, with the film strained to the substrate. Indices are on the axes of each space group's standard setting. Each crystal was relaxed beforehand in r²SCAN+rVV10 in VASP. The learned potential PET-MAD ranked its faces and endings, and with D3 chose the arrangement, and but for magnetic metals and some other magnets set the film's thinning and inner displacements and each slab's far face, which DFT holds as they are. r²SCAN+rVV10 in our DFT code (PAW, 480 eV, dipole correction) relaxed up to 6 Å on each side of the interface, and the same atoms of each slab alone, for up to three pairs of endings. The values are those of the pair with the highest work of separation less the cost of its two cuts, which is the potential's less what the bare slabs gain in DFT. Band edges are those of the unstrained bulk crystals in HSE06, plus any spin–orbit shift from r²SCAN in VASP, lined up by the atoms' potentials in each slab's middle, and followed to the interface along any field there.", "check_against_measurements": {"summary": "The valence offsets were compared with published measurements on 103 pairs, whatever face was measured, and the conduction offsets on 40, many of them derived from measured gaps. They were 0.91 and 0.93 eV off (root mean square). Half of the valence offsets were within 0.38 eV, but 19 missed by over 1 eV, and the worst by 3.9 eV. Sorted afterwards, those with a face that is said to be made neutral by a partly filled plane, or with a warning of a field, did no better than predicting no change, and those with a gap of over 6 eV were about 1.2 eV off. The work and the dipole are unchecked. About a fifth of the library was added after this comparison: most of its magnets, ordered alloys and semimetals, every crystal of over 24 atoms, and those with Pr, Nd or a noble gas.", "properties": {"valence offset": {"bar": "missed, with a mean error in a change of 0.92 eV, against a bar of 0.35 and 1.76 for predicting no change", "least_change_taken_as_resolved": "0.95 eV"}, "conduction offset": {"bar": "missed, with a mean error in a change of 0.70 eV, against a bar of 0.35 and 1.42 for predicting no change", "least_change_taken_as_resolved": "0.95 eV"}}}, "known_limit": "Our DFT code often warns that a k-mesh, which is shifted off Γ, lacks the crystal's symmetry. For 107 bulk crystals with that warning, the HSE06 gaps were within 0.1 eV of VASP's. Its effect on the slabs is untested.", "warnings": ["Nothing tests how far the two crystals would react in time, or whether this interface could be grown. Other faces, endings or oxygen contents can give very different values."], "caution": "Some of these results are doubtful; see the notes after them.", "substrate": {"formula": "RuSe2", "space_group": "Pa-3", "lattice_lengths_A": [5.957, 5.957, 5.957], "face": "(100)", "cells_in_the_ending": 1, "outer_planes_before_relaxing": "Se₂, Ru₂ at 0.7 Å, Se₂ at 1.4 Å, Se₂ at 3.0 Å", "on_the_relaxed_bare_face": "each element's outermost atom lies at a depth of 0.0 Å for Se and 0.8 Å for Ru", "hse06_gap_eV": 1.23, "r2scan_rvv10_gap_without_spin_orbit_coupling_eV": 0.47, "spin_orbit_coupling_included": true, "bare_ionisation_energy_eV": 5.94, "bare_electron_affinity_eV": 4.71}, "film": {"formula": "AgGaS2", "space_group": "I-42d", "lattice_lengths_A": [5.735, 5.735, 10.313], "face": "(101)", "cells_in_the_ending": 1, "outer_planes_before_relaxing": "S, Ga at 0.4 Å, S at 1.1 Å, Ga at 1.7 Å", "on_the_relaxed_bare_face": "each element's outermost atom lies at a depth of 0.0 Å for S, 1.0 Å for Ga and 2.7 Å for Ag", "note": "The lattice lengths are the unstrained crystal's, and the bare levels the strained film's.", "hse06_gap_eV": 2.27, "r2scan_rvv10_gap_without_spin_orbit_coupling_eV": 1.56, "spin_orbit_coupling_included": true, "bare_ionisation_energy_eV": 6.6, "bare_electron_affinity_eV": 4.33}, "fit": "2 cells of AgGaS₂(101) on 2 of RuSe₂(100), with [010] along [010], in 71.0 Å² and 176 atoms; the film is strained by +3.9% and +1.0% in the plane and −2.9% along its normal", "values": {"valence_offset_eV": 0.08, "conduction_offset_eV": 1.13, "work_of_separation_J_per_m2": 0.71, "shortest_distance_across_A": 2.42, "interface_dipole_eV": 0.74, "alignment": "between types I and II, as the two valence edges are nearly level"}, "standard_errors": {}, "definitions": {"valence_offset_eV": "The film's valence edge less the substrate's.", "conduction_offset_eV": "The film's conduction edge less the substrate's.", "work_of_separation_J_per_m2": "The energy to part the interface into two relaxed slabs, with the film still strained.", "shortest_distance_across_A": "The shortest distance between an atom of the substrate and one of the film.", "interface_dipole_eV": "How far joining raises the film's levels against the substrate's, from where a common vacuum level puts them."}, "search": ["the learned potential PET-MAD, with D3's dispersion, relaxed 32 placings of 2 pairs of endings, and has a work of separation of 0.76 J/m² for this one", "RuSe₂ ends, before relaxing and in one cell of its face, in Se₂, Ru₂ at 0.7 Å, Se₂ at 1.4 Å, Se₂ at 3.0 Å", "AgGaS₂ ends, before relaxing and in one cell of its face, in S, Ga at 0.4 Å, S at 1.1 Å, Ga at 1.7 Å"], "other_endings": ["in the same DFT with AgGaS₂ ending in Ag, S at 0.6 Å, Ag at 1.3 Å, S at 2.1 Å, which ranks 0.23 J/m² behind: valence offset −0.15 eV, conduction offset +0.89 eV, dipole +0.18 eV and work of separation 0.47 J/m², with a bare ionisation energy of 6.27 eV for AgGaS₂ and Ag–Se nearest across (its joined cell's furthest atom, of Ag, moved 1.14 Å)"], "bonding": "shortest distance across 2.42 Å (Ga–Ru, the film's atom first); contacts within 1.17 times their covalent radii and 0.7 Å of both atoms' shortest: Ga–Ru 1.4 per nm² at 2.42 Å, S–Ru 4.2 per nm² at 2.42–2.59 Å, Ga–Se 1.4 per nm² at 2.48 Å", "structure": {"cell_A": [[5.957, 0.0, 0.0], [0.0, 11.914, 0.0], [0.0, 0.0, 60.48]], "symbols": "Se Se Ru Ru Se Se Se Se Ru Ru Se Se Se Se Ru Ru Se Se Se Se Ru Ru Se Se Se Se Ru Ru Se Se Se Se Ru Ru Se Se Se Se Ru Ru Se Se Se Se Ru Ru Se Se Se Se Ru Ru Se Se Se Se Ru Ru Se Se Se Se Ru Ru Se Se Se Se Ru Ru Se Se Se Se Ru Ru Se Se Se Se Ru Ru Se Se Se Se Ru Ru Se Se Se Se Ru Ru Se Se Ag S Ag S Ga S Ga S Ag S Ag S Ga S Ga S Ag S Ag S Ga S Ga S Ag S Ag S Ga S Ga S Ag S Ag S Ga S Ga S Ag S Ag S Ga S Ga S Ag S Ag S Ga S Ga S Ag S Ag S Ga S Ga S Ag S Ag S Ga S Ga S Ag S Ag S Ga S Ga S", "substrate_atoms": 96, "positions_from_the_learned_potential_A": [[3.71, 3.69, 6.88], [5.23, 0.7, 6.88], [5.89, 2.89, 7.7], [3.05, 11.82, 7.7], [2.26, 2.22, 8.21], [0.72, 5.19, 8.21], [3.7, 5.23, 9.84], [5.24, 2.26, 9.84], [0.0, 0.01, 10.54], [2.98, 2.98, 10.54], [2.25, 0.73, 11.26], [0.73, 3.71, 11.25], [3.69, 3.69, 12.81], [5.24, 0.71, 12.81], [0.0, 2.98, 13.52], [2.98, 0.0, 13.52], [2.26, 2.26, 14.24], [0.71, 5.24, 14.24], [3.69, 5.24, 15.79], [5.24, 2.26, 15.79], [0.0, 0.0, 16.5], [2.98, 2.98, 16.5], [2.26, 0.71, 17.22], [0.71, 3.69, 17.22], [3.69, 3.69, 18.77], [5.24, 0.71, 18.77], [0.0, 2.98, 19.48], [2.98, 0.0, 19.48], [2.26, 2.26, 20.19], [0.71, 5.24, 20.19], [3.69, 5.24, 21.74], [5.24, 2.26, 21.74], [0.0, 0.0, 22.46], [2.98, 2.98, 22.46], [2.26, 0.71, 23.17], [0.71, 3.69, 23.17], [3.68, 3.71, 24.74], [5.24, 0.72, 24.71], [5.95, 2.99, 25.42], [2.97, 11.91, 25.42], [2.25, 2.28, 26.15], [0.71, 5.25, 26.17], [3.72, 5.2, 27.81], [5.23, 2.24, 27.67], [5.93, 11.89, 28.33], [2.95, 2.87, 28.42], [2.16, 0.66, 29.05], [0.71, 3.67, 29.07], [3.71, 9.64, 6.88], [5.23, 6.66, 6.88], [5.89, 8.84, 7.7], [3.05, 5.87, 7.7], [2.26, 8.17, 8.21], [0.72, 11.15, 8.21], [3.7, 11.19, 9.84], [5.24, 8.21, 9.84], [0.0, 5.96, 10.54], [2.98, 8.94, 10.54], [2.25, 6.69, 11.26], [0.73, 9.67, 11.25], [3.69, 9.65, 12.81], [5.24, 6.67, 12.81], [0.0, 8.94, 13.52], [2.98, 5.96, 13.52], [2.26, 8.22, 14.24], [0.71, 11.2, 14.24], [3.69, 11.2, 15.79], [5.24, 8.22, 15.79], [0.0, 5.96, 16.5], [2.98, 8.94, 16.5], [2.26, 6.67, 17.22], [0.71, 9.65, 17.22], [3.69, 9.65, 18.77], [5.24, 6.67, 18.77], [0.0, 8.94, 19.48], [2.98, 5.96, 19.48], [2.26, 8.22, 20.19], [0.71, 11.2, 20.19], [3.69, 11.2, 21.74], [5.24, 8.22, 21.74], [0.0, 5.96, 22.46], [2.98, 8.94, 22.46], [2.26, 6.67, 23.17], [0.71, 9.65, 23.17], [3.69, 9.65, 24.74], [5.24, 6.67, 24.75], [0.01, 8.94, 25.44], [2.97, 5.96, 25.48], [2.28, 8.24, 26.21], [0.71, 11.2, 26.11], [3.65, 11.19, 27.73], [5.26, 8.26, 27.77], [0.04, 5.96, 28.4], [2.96, 8.95, 28.47], [2.29, 6.68, 29.11], [0.68, 9.7, 29.15], [1.73, 8.26, 53.16], [5.84, 9.62, 53.6], [4.55, 5.02, 52.33], [3.49, 7.3, 51.91], [4.95, 9.11, 51.62], [0.68, 4.97, 50.96], [1.87, 6.83, 50.32], [0.38, 8.51, 49.86], [4.85, 4.52, 49.18], [3.13, 6.29, 48.49], [4.79, 8.12, 47.83], [0.38, 4.14, 47.11], [1.86, 5.85, 46.65], [0.64, 7.7, 46.06], [1.86, 9.56, 45.47], [3.36, 5.3, 45.0], [4.8, 7.28, 44.28], [3.13, 9.11, 43.63], [1.82, 4.98, 42.96], [0.38, 6.96, 42.24], [1.86, 8.66, 41.78], [3.62, 4.56, 41.19], [4.83, 6.41, 40.6], [3.36, 8.11, 40.14], [1.82, 4.14, 39.41], [0.15, 5.96, 38.76], [1.82, 7.79, 38.1], [3.36, 3.81, 37.38], [4.84, 5.52, 36.92], [3.62, 7.37, 36.32], [4.83, 9.23, 35.73], [0.36, 4.96, 35.29], [1.46, 7.18, 34.88], [0.02, 8.93, 33.73], [4.63, 4.66, 33.25], [3.18, 6.75, 32.98], [4.59, 8.29, 31.98], [0.83, 4.08, 31.97], [1.74, 6.05, 31.47], [5.63, 6.69, 30.72], [4.71, 2.3, 53.16], [2.86, 3.67, 53.6], [1.57, 10.98, 52.33], [0.51, 1.35, 51.91], [1.97, 3.16, 51.62], [3.66, 10.93, 50.96], [4.84, 0.87, 50.32], [3.36, 2.56, 49.86], [1.87, 10.48, 49.18], [0.15, 0.34, 48.49], [1.82, 2.16, 47.83], [3.36, 10.1, 47.11], [4.84, 11.8, 46.65], [3.62, 1.74, 46.06], [4.83, 3.6, 45.47], [0.38, 11.26, 45.0], [1.82, 1.33, 44.28], [0.15, 3.15, 43.63], [4.79, 10.93, 42.96], [3.36, 1.0, 42.24], [4.84, 2.7, 41.78], [0.64, 10.51, 41.19], [1.86, 0.46, 40.6], [0.38, 2.16, 40.14], [4.8, 10.1, 39.41], [3.13, 0.01, 38.76], [4.79, 1.83, 38.1], [0.38, 9.77, 37.38], [1.86, 11.47, 36.92], [0.64, 1.41, 36.32], [1.86, 3.27, 35.73], [3.26, 10.81, 35.18], [4.94, 0.69, 34.5], [3.33, 2.65, 34.12], [1.95, 10.38, 32.65], [0.58, 0.63, 32.46], [2.15, 2.31, 32.23], [3.55, 9.85, 30.8], [5.25, 0.77, 30.53], [3.83, 2.68, 30.7]], "relaxed_positions_A": [[3.71, 3.69, 6.88], [5.23, 0.7, 6.88], [5.89, 2.89, 7.7], [3.05, 11.82, 7.7], [2.26, 2.22, 8.21], [0.72, 5.19, 8.21], [3.7, 5.23, 9.84], [5.24, 2.26, 9.84], [0.0, 0.01, 10.54], [2.98, 2.98, 10.54], [2.25, 0.73, 11.26], [0.73, 3.71, 11.25], [3.69, 3.69, 12.81], [5.24, 0.71, 12.81], [0.0, 2.98, 13.52], [2.98, 0.0, 13.52], [2.26, 2.26, 14.24], [0.71, 5.24, 14.24], [3.69, 5.24, 15.79], [5.24, 2.26, 15.79], [0.0, 0.0, 16.5], [2.98, 2.98, 16.5], [2.26, 0.71, 17.22], [0.71, 3.69, 17.22], [3.69, 3.69, 18.77], [5.24, 0.71, 18.77], [0.0, 2.98, 19.48], [2.98, 0.0, 19.48], [2.26, 2.26, 20.19], [0.71, 5.24, 20.19], [3.69, 5.24, 21.74], [5.24, 2.26, 21.74], [0.0, 0.0, 22.46], [2.98, 2.98, 22.46], [2.26, 0.71, 23.17], [0.71, 3.69, 23.17], [3.69, 3.7, 24.73], [5.24, 0.71, 24.7], [5.95, 2.99, 25.44], [2.98, 11.91, 25.41], [2.26, 2.27, 26.14], [0.72, 5.26, 26.13], [3.75, 5.22, 27.78], [5.2, 2.2, 27.67], [5.93, 11.91, 28.31], [2.93, 2.88, 28.46], [2.16, 0.64, 29.08], [0.81, 3.79, 28.98], [3.71, 9.64, 6.88], [5.23, 6.66, 6.88], [5.89, 8.84, 7.7], [3.05, 5.87, 7.7], [2.26, 8.17, 8.21], [0.72, 11.15, 8.21], [3.7, 11.19, 9.84], [5.24, 8.21, 9.84], [0.0, 5.96, 10.54], [2.98, 8.94, 10.54], [2.25, 6.69, 11.26], [0.73, 9.67, 11.25], [3.69, 9.65, 12.81], [5.24, 6.67, 12.81], [0.0, 8.94, 13.52], [2.98, 5.96, 13.52], [2.26, 8.22, 14.24], [0.71, 11.2, 14.24], [3.69, 11.2, 15.79], [5.24, 8.22, 15.79], [0.0, 5.96, 16.5], [2.98, 8.94, 16.5], [2.26, 6.67, 17.22], [0.71, 9.65, 17.22], [3.69, 9.65, 18.77], [5.24, 6.67, 18.77], [0.0, 8.94, 19.48], [2.98, 5.96, 19.48], [2.26, 8.22, 20.19], [0.71, 11.2, 20.19], [3.69, 11.2, 21.74], [5.24, 8.22, 21.74], [0.0, 5.96, 22.46], [2.98, 8.94, 22.46], [2.26, 6.67, 23.17], [0.71, 9.65, 23.17], [3.7, 9.65, 24.72], [5.24, 6.69, 24.73], [0.01, 8.95, 25.43], [2.99, 5.96, 25.47], [2.28, 8.25, 26.19], [0.72, 11.2, 26.09], [3.65, 11.2, 27.69], [5.28, 8.29, 27.74], [0.06, 5.98, 28.39], [2.97, 8.97, 28.45], [2.31, 6.73, 29.08], [0.71, 9.71, 29.16], [1.69, 8.25, 53.12], [5.79, 9.61, 53.56], [4.5, 5.01, 52.28], [3.44, 7.29, 51.87], [4.9, 9.1, 51.58], [0.64, 4.96, 50.92], [1.82, 6.82, 50.27], [0.34, 8.5, 49.82], [4.81, 4.51, 49.14], [3.08, 6.28, 48.45], [4.75, 8.11, 47.79], [0.34, 4.13, 47.07], [1.81, 5.83, 46.61], [0.6, 7.69, 46.02], [1.81, 9.54, 45.42], [3.31, 5.29, 44.96], [4.76, 7.27, 44.24], [3.08, 9.1, 43.58], [1.77, 4.96, 42.92], [0.34, 6.95, 42.2], [1.81, 8.65, 41.74], [3.58, 4.55, 41.15], [4.79, 6.4, 40.56], [3.31, 8.1, 40.09], [1.78, 4.13, 39.37], [0.11, 5.95, 38.71], [1.77, 7.78, 38.05], [3.32, 3.8, 37.33], [4.79, 5.51, 36.87], [3.58, 7.36, 36.28], [4.79, 9.22, 35.69], [0.31, 4.93, 35.21], [1.44, 7.15, 34.84], [-0.0, 8.91, 33.71], [4.66, 4.57, 33.15], [3.18, 6.65, 32.97], [4.56, 8.26, 31.99], [0.78, 4.02, 31.73], [1.75, 6.06, 31.4], [5.64, 6.71, 30.68], [4.67, 2.29, 53.12], [2.81, 3.66, 53.56], [1.53, 10.97, 52.28], [0.46, 1.34, 51.87], [1.93, 3.15, 51.58], [3.61, 10.92, 50.92], [4.8, 0.86, 50.27], [3.31, 2.55, 49.82], [1.83, 10.47, 49.14], [0.11, 0.32, 48.45], [1.77, 2.15, 47.79], [3.32, 10.09, 47.07], [4.79, 11.79, 46.61], [3.58, 1.73, 46.02], [4.79, 3.59, 45.42], [0.34, 11.25, 44.96], [1.78, 1.32, 44.24], [0.11, 3.14, 43.58], [4.75, 10.92, 42.92], [3.32, 0.99, 42.2], [4.79, 2.69, 41.74], [0.6, 10.5, 41.15], [1.81, 0.44, 40.56], [0.34, 2.15, 40.09], [4.76, 10.09, 39.37], [3.08, -0.0, 38.71], [4.75, 1.82, 38.05], [0.34, 9.76, 37.33], [1.81, 11.46, 36.87], [0.6, 1.4, 36.28], [1.81, 3.26, 35.69], [3.21, 10.8, 35.13], [4.88, 0.71, 34.48], [3.24, 2.66, 34.04], [1.96, 10.35, 32.65], [0.54, 0.57, 32.46], [2.1, 2.23, 32.15], [3.58, 9.86, 30.8], [5.17, 0.6, 30.52], [3.83, 2.67, 30.69]], "largest_force_eV_per_A": 0.05}, "notes_on_the_results": {"warnings": ["The joined cell has rearranged, moving an atom of S in AgGaS₂ by 1.3 Å, and another search could end elsewhere."]}, "run_times": ["structure search with the learned potential PET-MAD and D3 (176 atoms): 440 s on 16 vCPUs (AMD EPYC).", "r²SCAN+rVV10 potentials and edges of a bulk crystal in our DFT code, 2 runs (8 to 12 atoms): 6 s each on 16 vCPUs (AMD EPYC).", "HSE06 band edges of a bulk crystal in our DFT code, 2 runs (8 to 12 atoms): 11 to 13 s each on 16 vCPUs (AMD EPYC).", "r²SCAN+rVV10 relaxation of a slab in our DFT code, 5 runs (80 to 176 atoms): 97 to 2,706 s each on 16 vCPUs (Intel Xeon).", "r²SCAN+rVV10 single point of a slab in our DFT code, 5 runs (80 to 176 atoms): 75 to 367 s each on 16 vCPUs (Intel Xeon)."]}